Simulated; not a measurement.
{"property": "binding of a point defect to a dislocation", "host": "W", "host_structure": "bcc", "dislocation": "1/2⟨111⟩ edge dislocation", "burgers_vector": "1/2⟨111⟩, 2.73 Å long", "line": "⟨112⟩", "glide_plane": "{110}", "defect": "Ni in place of W", "series": ["Substitutes for W, and its vacancy, at the 1/2⟨111⟩ edge dislocation in W, by defect", "Ni in place of W at the dislocations of W, by dislocation", "Substitutional Ni at the 1/2⟨111⟩ edge dislocation in bcc elements, by host"], "definition": "The defect's energy in the perfect crystal less that at its best place found at the core, each over the same cell without it, so that a positive value means attraction. The defect is defined by the atoms added and removed, and may take any shape.", "cell": "A periodic cell of 609 atoms, 7.7 Å long along the line, has two straight dislocations of opposite sign. Each lies 24 Å from the nearest other, and the cell was strained to cancel its mean normal stresses across the line, which leaves shear stresses of up to 0.2 GPa. One dislocation takes the defect.", "method": "Plane-wave PAW DFT in our DFT code, at 0 K, with no vibrations or spin–orbit coupling. Every run has a cutoff of 330 eV (the middle of its fade, and below the program's default for many elements), with our DFT code's larger frozen core for W, and Gaussian smearing of 0.25 eV. PBEsol relaxed the structures, at its own lattice. The values in r²SCAN and RPBE are single points on those, scaled to each one's own volume. Each supercell's energy follows our DFT code's search for lower electronic states, magnetic ones included. The reference is a perfect supercell of 216 atoms with the same length along the line. Forces are under 0.02 eV/Å, with the atoms over 11 Å across the line from the defect held, on a 1×1×2 k-mesh that is shifted by a quarter step. Half-shifted meshes of 2×2×8 and 3×3×8 in the two cells, run from the same moments with no new search, change PBEsol's binding by +0.05 eV, which is added to each method's value. They also decide between places within 0.08 eV.", "search": "At the core the learned potential PET-OMat made 48 relaxations, from unlike sites and from random leaps. DFT relaxed 6 structures: the lowest of those and some sites picked for their strain or bonding. The perfect crystal was searched likewise, with 1 in DFT.", "known_errors": "This kind of calculation narrowly missed its check against measurements. r²SCAN gave 9 of 13 bindings within a factor of 1.5 (median error 18%), while H in Al, N in Fe, O in Ta and Ag in Al were 36 to 70% too weak. Differences between like cases had 13 of 16 signs right, but a median error of 53%, where 50% was allowed. That covers only the hosts Al, Fe, Ni, Cu, Ag, Ta and W. In a test with embedded-atom potentials, this cell bound a vacancy 6% more strongly in W and 2% more strongly in Fe than a cell over twice as wide. In 5 DFT repeats, a line at least half as long again changed the binding by 0.015 eV (3%) on average. In 11 random cases, a search twice as wide and from another seed changed none by over 0.03 eV (3%). On nine bindings in Al, Cu, Mo and W, eight of them in smaller cells, r²SCAN in VASP differed by 0.012 eV (2%) on average, and by at most 0.035 eV (9%). On 27 in Al, Nb and Ta it differed by 0.029 eV (4%) on average, and most for Fe, whose moments differed too: by 0.12 eV (14%) in Ta, and by 0.23 eV in Nb, where our DFT code found no binding. In 58 tests of r²SCAN, PBEsol and RPBE on small cells, these settings gave forces within 0.5% of those at 600 eV with the default cores.", "binding_energy_eV": {"PBEsol": 1.81, "r²SCAN": 1.96, "RPBE": 1.68}, "agreement": "All find attraction. They span 0.28 eV, or 15% of their mean size.", "by_place": {"about": "PBEsol's binding at each unlike place that it relaxed, on the relaxations' mesh, plus the finer meshes' change of the best place's binding. So the other rows can be 0.1 eV off.", "columns": ["x from the core's middle (Å)", "y", "the clean site's volume (% over the crystal's)", "nearest atoms", "binding (eV)"], "rows": [[-0.2, -0.8, -2.8, "12 W at 2.43–2.97 Å", 1.81], [0.7, -0.8, -3.0, "12 W at 2.42–2.99 Å", 1.78], [-1.1, -0.8, -2.9, "12 W at 2.42–3.01 Å", 1.71], [1.0, 1.7, 16.7, "10 W at 2.54–3.07 Å", 0.58], [-0.2, -3.0, -5.0, "14 W at 2.59–3.23 Å", 0.5], [-4.7, -14.0, -0.1, "14 W at 2.71–3.13 Å", -0.02, "between the dislocations"]]}, "structures_in_PBEsol": {"about": "Of the main states. Atoms are given in Å from the guest, with z along the line, and at the core y normal to {110}. The crystal's nearest neighbours are 2.73 Å apart. A Löwdin charge depends on its basis, and suits only a comparison of the two places.", "clean_core": {"atoms_unlike_the_crystal's_by_common_neighbour_analysis_in_7.73_ang_of_line": {"other": 12}}, "at_the_core": {"ang_from_the_core's_middle": 0.8, "side": "the extra half-plane's (compressed)", "clean_site's_Voronoi_volume_percent_over_the_crystal's": -2.8, "nearest_atoms": "12 W at 2.43–2.97 Å", "ang_off_its_site": 0.15, "host_atoms_that_moved_over_0.3_bonds": 0, "Lowdin_charge_e": 0.46, "moment_added_to_the_cell_muB": 0.0, "atoms": ["Ni 0.00 0.00 0.00", "W -2.41 0.29 -0.09", "W 2.41 0.27 0.11", "W 0.87 -2.08 -1.27", "W -0.87 -2.07 1.29", "W -0.81 0.14 -2.62", "W 0.82 0.14 2.62", "W 0.61 2.41 1.27", "W -0.65 2.41 -1.26", "W 1.64 0.18 -2.44", "W -1.63 0.19 2.46", "W -1.72 -2.04 -1.28", "W 1.72 -2.05 1.29", "W 2.74 2.56 -1.23", "W -2.76 2.57 1.25"]}, "in_the_perfect_crystal": {"nearest_atoms": "14 W at 2.72–3.13 Å", "ang_off_its_site": 0.01, "host_atoms_that_moved_over_0.3_bonds": 0, "Lowdin_charge_e": 0.48, "moment_added_to_the_cell_muB": 0.0, "atoms": ["Ni 0.00 0.00 0.00", "W 0.91 -2.21 -1.29", "W -0.91 -2.22 1.29", "W 0.91 0.01 2.57", "W 2.72 0.01 0.00", "W -0.91 2.23 1.28", "W -2.73 0.01 -0.01", "W -0.91 0.01 -2.58", "W 0.91 2.23 -1.30", "W -1.80 0.00 2.53", "W 1.80 -2.20 1.27", "W -1.80 -2.19 -1.28", "W 1.80 0.01 -2.54", "W 1.80 2.21 1.27", "W -1.80 2.21 -1.28"]}}, "run_times": ["PBEsol relaxation of the host alone in the dipole's cell, with a search for lower electronic states, in our DFT code (609 atoms): 160 s on one H200.", "a search of a defect's sites and shapes, with the learned potential PET-OMat, 2 runs (216 to 609 atoms): 70 to 137 s each on 16 vCPUs (AMD EPYC).", "PBEsol relaxation of the defect in the dipole's cell, with a search for lower electronic states, in our DFT code, 6 runs (609 atoms): 129 to 149 s each on one H100.", "PBEsol single point of the host alone in the dipole's cell, on a finer mesh, in our DFT code (609 atoms): 91 s on one H200.", "PBEsol single point of the defect in the dipole's cell, on a finer mesh, in our DFT code, 2 runs (609 atoms): 89 to 92 s each on one H100.", "r²SCAN single point of the defect in the dipole's cell, with a search for lower electronic states, in our DFT code (609 atoms): 204 s on one H100.", "r²SCAN single point of the host alone in the dipole's cell, with a search for lower electronic states, in our DFT code (609 atoms): 192 s on one H200.", "RPBE single point of the defect in the dipole's cell, with a search for lower electronic states, in our DFT code (609 atoms): 114 s on one H100.", "RPBE single point of the host alone in the dipole's cell, with a search for lower electronic states, in our DFT code (609 atoms): 109 s on one H200.", "PBEsol relaxation of the host alone in the perfect supercell, with a search for lower electronic states, in our DFT code (216 atoms): 879 s on 8 vCPUs (AMD EPYC).", "PBEsol relaxation of the defect in the perfect supercell, with a search for lower electronic states, in our DFT code (216 atoms): 1,357 s on 8 vCPUs (AMD EPYC).", "PBEsol single point of the host alone in the perfect supercell, on a finer mesh, in our DFT code (216 atoms): 26 s on one H200.", "PBEsol single point of the defect in the perfect supercell, on a finer mesh, in our DFT code (216 atoms): 26 s on one H100.", "r²SCAN single point of the defect in the perfect supercell, with a search for lower electronic states, in our DFT code (216 atoms): 31 s on one H100.", "r²SCAN single point of the host alone in the perfect supercell, with a search for lower electronic states, in our DFT code (216 atoms): 1,447 s on 8 vCPUs (AMD EPYC).", "RPBE single point of the defect in the perfect supercell, with a search for lower electronic states, in our DFT code (216 atoms): 20 s on one H100.", "RPBE single point of the host alone in the perfect supercell, with a search for lower electronic states, in our DFT code (216 atoms): 934 s on 8 vCPUs (AMD EPYC)."]}